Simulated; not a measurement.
{"property": "cleavage", "host": "BaTiO3", "host_structure": "tetragonal perovskite", "plane": "(1 0 0)", "series": ["The cleavage of tetragonal perovskite BaTiO3", "The cleavage of tetragonal perovskite crystals on (1 0 0)"], "definition": "The work of separation is the energy to part the crystal at a cut, per unit area, and so is the sum of the two new faces' energies. The rigid one moves the two sides apart with no atom relaxed, and the traction is its slope with the opening. The cut is the one with the lowest relaxed work that was found in the plane's own cell, and the lowest work also counts any wider cell that was searched. Griffith's toughness is the stress intensity at which a sharp mode-I crack on this plane releases the lowest work, by anisotropic elasticity in plane strain. It is given as a range over the directions of the crack's front. It leaves out lattice trapping and plastic flow, so a ductile metal's real toughness is far higher. The z axis is the plane's normal, so a slab's upper face is (1 0 0).", "method": "r²SCAN in VASP 6.6.1 (a patched build), on 20 atoms that are 15.9 Å thick, in a cell of 3.97 × 4.12 Å, with about 12.5 Å of vacuum once they're apart. The learned potential PET-MAD ranked 5 cuts of the plane's own cell, and searched the lowest for other forms, in 66 relaxations from shakes and bursts of heat. It searched 3 doubled cells and the 2×2 one likewise, for reconstructions and stepped cuts, in 1709 more. r²SCAN then relaxed the starts that are listed, and every value and structure here is DFT's. No atom was added or removed, and a reconstruction of a longer period would be missed. Forms in which N or O pairs as in a molecule were left out, where there was any other. Proposed forms in which a layer peels off were left out, since in a metastable crystal they begin another phase. So were clean faces on which the search's heat or hard shakes had put an atom on another element's site, or sunk one metal below another, which takes diffusion. The slab's middle, with 5 of its atoms, was held as in the crystal. The rest was relaxed on 12 k-points, and the energy is on 32 k-points, with Gaussian smearing of 0.07 eV and, where its faces differ, a dipole correction. A relaxation had that only if the slab has a gap and its two vacuum levels differ by over 1 eV. The closed cell has the same points in the plane, and its cut was opened by lengthening its third vector. All values are from plane waves to 600 eV and the PAW datasets Ba_sv_GW, Ti_sv_GW and O_GW_new. Stresses were corrected for the basis's Pulay stress. Moments, parallel on each face, were tried on the atoms that lose bonds, in the rigid cut and in any low slab with a gap under 0.6 eV. A magnetic state is given if it's over 4 meV lower, so where moments are just setting in, a traction can be too high by a few per cent of the peak. PBEsol and r²SCAN+rVV10 repeated the key energies, and the traction at r²SCAN's peak, as single points on its structures, strained to their own lattices, but for r²SCAN+rVV10, which is on r²SCAN's. HSE06 repeated the relaxed work on the unstrained structures and 12 k-points, with r²SCAN's change to the finer mesh added. The other functionals had the starting moments of r²SCAN's magnetic states, and tried no others. Bader's charges are from critic2. Neighbours are listed out to 2.43 Å, or to 1.22 times the nearest one's distance if that is more, and gaps are those on the k-mesh. There is no spin–orbit coupling, zero-point motion or temperature.", "known_errors": "On the cases calculated so far, the main method missed its check against published measurements, most of them taken from abstracts or at second hand: Griffith's toughness was off by 31% (0.18 MPa√m) at the median of 37 measured planes of brittle crystals, and too low in 25, and the order was right in 92% of the pairs whose measurements differ by over 30%. The plane of lowest toughness was one that is seen to cleave most readily in 36 of 47 crystals. In a sample of planes, a finer k-mesh or a thicker slab moved the work by under 1%, but by 3% where a face reconstructs deeply. Single points in a second code, our DFT code, on the same structures gave most works within 2%, and all within about 4%. With dispersion a slab still attracts its images: twice the vacuum raised such functionals' works by up to 0.013 J/m², which is 3% of a layered crystal's. A harder search of the wider cells was then added wherever a wider form competes, except in metallic elements, but such a plane may have a still lower one. The traction is that of the cut of the lowest rigid work, and on the learned potential another cut's peak is over 10% lower in 4% of planes.", "doubts": ["The cut's two faces differ, and charge or a field can pass between them through so thin a slab. The work may then depend on its thickness.", "Some of these results are doubtful; see the notes after them."], "rigid_work_of_separation_J_per_m2": {"r2SCAN": 2.55, "PBEsol": 2.39, "r2SCAN+rVV10": 2.98}, "relaxed_work_of_separation_J_per_m2": {"r2SCAN": 2.23, "PBEsol": 2.11, "r2SCAN+rVV10": 2.66, "HSE06": 1.996}, "agreement_on_the_lowest_work": "The methods span 0.664 J/m², or 30% of their mean size.", "peak_traction_GPa": {"r2SCAN": 18.2, "PBEsol": 17.9, "r2SCAN+rVV10": 19.7}, "agreement_on_the_traction": "The methods span 1.8 GPa, or 10% of their mean size.", "opening_at_the_peak_r2SCAN_ang": 0.45, "cut": {"bonds_broken_in_the_cell": "1 Ti–O of 1.99 Å, 1 Ba–O of 2.79 Å, 2 Ba–O of 2.81 Å", "outermost_atoms": "1 Ti + 2 O on the upper face and 1 Ba + 1 O on the lower", "gap_between_its_atomic_planes_ang": 1.99, "bonds_broken_per_nm2": 24.5, "rigid_work_per_broken_bond_r2SCAN_eV": 0.65}, "perfect_crystal_r2SCAN": {"space_group": "P4mm (99)", "conventional_cell_to_which_the_indices_refer": {"a_ang": 3.971, "c_ang": 4.118}, "gap_eV": 2.22, "atoms": [{"element": "Ba", "neighbours_ang": "4 O at 2.795, 4 O at 2.813, 4 O at 2.928", "bader_charge_e": 1.57}, {"element": "O", "neighbours_ang": "2 Ti at 1.993", "bader_charge_e": -1.3}, {"element": "Ti", "neighbours_ang": "1 O at 1.818, 4 O at 1.993, 1 O at 2.300", "bader_charge_e": 2.29}, {"element": "O", "neighbours_ang": "1 Ti at 1.818, 1 Ti at 2.300", "bader_charge_e": -1.26}]}, "rigid_opening_r2SCAN": {"columns": ["opening_ang", "energy_J_per_m2", "traction_GPa", "gap_eV"], "rows": ["0 | 0.0 | 0.02 | 2.22", "0.15 | 0.101 | 12.0 | 2.17", "0.3 | 0.325 | 16.9 | 2.08", "0.45 | 0.593 | 18.2 | 1.97", "0.6 | 0.864 | 17.7 | 1.88", "0.8 | 1.198 | 15.5 | 1.76", "1.05 | 1.546 | 12.2 | 1.66", "1.4 | 1.899 | 8.05 | 1.56", "1.9 | 2.199 | 4.19 | 1.52", "2.6 | 2.388 | 1.57 | 1.58", "3.6 | 2.476 | 0.35 | 1.72", "apart | 2.549 | – | 1.78"]}, "starts_on_the_coarser_mesh_r2SCAN": [{"start": "the rigid cut", "work_J_per_m2": 2.24}, {"start": "the potential's lowest", "work_J_per_m2": 2.23, "ended": "as the one given"}, {"start": "a shake of the best", "work_J_per_m2": 2.23}], "relaxed_slab_r2SCAN": {"slab_gap_eV": 1.68, "ionisation_energy_of_the_highest_filled_level_which_may_be_a_surface_state_eV": {"upper_face": 5.93, "lower_face": 2.22}, "outermost_atoms_of_the_upper_face": [{"element": "O", "depth_ang": 0.0, "moved_outwards_ang": 0.02, "moved_sideways_ang": 0.1, "neighbours_ang": "1 Ti at 1.852, 1 Ti at 2.150", "bader_charge_e": -1.24}, {"element": "O", "depth_ang": 0.04, "moved_outwards_ang": -0.02, "moved_sideways_ang": 0.07, "neighbours_ang": "1 Ti at 1.773, 1 Ti at 2.355", "bader_charge_e": -1.18}, {"element": "Ti", "depth_ang": 0.14, "moved_outwards_ang": -0.12, "moved_sideways_ang": 0.07, "neighbours_ang": "1 O at 1.773, 1 O at 1.852, 1 O at 1.877, 1 O at 2.150, 1 O at 2.355", "bader_charge_e": 2.23}, {"element": "Ba", "depth_ang": 1.91, "moved_outwards_ang": 0.1, "moved_sideways_ang": 0.02, "neighbours_ang": "1 O at 2.701, 1 O at 2.721, 2 O at 2.775, 1 O at 2.830, 2 O at 2.869, 2 O at 2.900, 1 O at 2.909, 1 O at 2.949, 1 O at 2.993, 1 Ti at 3.290", "bader_charge_e": 1.57}, {"element": "O", "depth_ang": 2.01, "moved_outwards_ang": 0.0, "moved_sideways_ang": 0.02, "neighbours_ang": "1 Ti at 1.877, 1 Ti at 2.018", "bader_charge_e": -1.27}], "outermost_atoms_of_the_lower_face": [{"element": "O", "depth_ang": 0.0, "moved_outwards_ang": -0.05, "moved_sideways_ang": 0.01, "neighbours_ang": "1 Ti at 1.895", "bader_charge_e": -1.34}, {"element": "Ba", "depth_ang": 0.05, "moved_outwards_ang": -0.1, "moved_sideways_ang": 0.01, "neighbours_ang": "1 O at 2.700, 2 O at 2.717, 2 O at 2.779, 1 O at 2.856, 2 O at 2.946", "bader_charge_e": 1.56}, {"element": "Ti", "depth_ang": 1.89, "moved_outwards_ang": 0.05, "moved_sideways_ang": 0.02, "neighbours_ang": "1 O at 1.858, 1 O at 1.895, 2 O at 1.992, 1 O at 2.047, 1 O at 2.260", "bader_charge_e": 2.28}, {"element": "O", "depth_ang": 1.9, "moved_outwards_ang": 0.04, "moved_sideways_ang": 0.02, "neighbours_ang": "1 Ti at 1.858, 1 Ti at 2.260", "bader_charge_e": -1.29}, {"element": "O", "depth_ang": 1.91, "moved_outwards_ang": 0.02, "moved_sideways_ang": 0.0, "neighbours_ang": "2 Ti at 1.992", "bader_charge_e": -1.31}], "structure": {"cell_ang": [[3.971, 0.0, 0.0], [0.0, 4.118, 0.0], [0.0, 0.0, 26.4]], "atoms_ang": ["Ba 0.001 0.011 6.349", "O -1.983 -2.165 6.301", "Ti -1.986 -2.001 8.189", "O -1.984 -0.143 8.198", "O 0.002 -2.153 8.213", "Ba 0.001 -0.002 10.248", "O -1.984 -2.153 10.231", "Ti -1.986 -1.984 12.207", "O -1.986 -0.166 12.207", "O 0.000 -2.153 12.207", "Ba 0.000 -0.001 14.193", "O -1.986 -2.153 14.193", "Ti -2.049 -1.981 16.158", "O -1.978 -0.173 16.172", "O 0.038 -2.163 16.176", "Ba -0.017 -0.016 18.260", "O -1.965 -2.159 18.167", "Ti -2.054 -1.998 20.035", "O -1.953 -0.230 20.132", "O 0.082 -2.203 20.174"]}}, "notes_on_the_results": {"doubts": ["In r²SCAN this structure is unstable, or nearly so, even with no load: its lowest phonon is 3.83i THz at Γ, and its stiffness's least eigenvalue 73 GPa. So the values are those of a crystal that may distort only as far as its cell and symmetry allow."]}, "run_times": ["r²SCAN relaxation of the crystal, in VASP (5 atoms): 278 s on 16 vCPUs (AMD EPYC).", "a search of cuts and their faces on the learned potential PET-MAD (20 atoms): 208 s on 16 vCPUs (Intel Xeon).", "r²SCAN relaxation of a slab, in VASP, 3 runs (20 atoms): 815 to 1,320 s each on 16 vCPUs (AMD EPYC).", "r²SCAN relaxation of a slab, from a shake, in VASP (20 atoms): 768 s on 16 vCPUs (Intel Xeon).", "r²SCAN single point of the closed cell, in VASP, 2 runs (20 atoms): 73 to 232 s each on 16 vCPUs (AMD EPYC).", "r²SCAN single point of a slab, in VASP, 3 runs (20 atoms): 207 to 661 s each on 16 vCPUs (AMD EPYC, Intel Xeon).", "r²SCAN single point of a partly opened cut, in VASP, 10 runs (20 atoms): 105 to 230 s each on 16 vCPUs (AMD EPYC, Intel Xeon).", "r²SCAN single point of a slab, in VASP (20 atoms): 904 s on 32 vCPUs (AMD EPYC).", "PBEsol relaxation of the crystal, in VASP (5 atoms): 70 s on 16 vCPUs (AMD EPYC).", "PBEsol single point of the closed cell, in VASP (20 atoms): 95 s on 16 vCPUs (AMD EPYC).", "PBEsol single point of a slab, in VASP, 2 runs (20 atoms): 194 to 259 s each on 16 vCPUs (AMD EPYC).", "PBEsol single point of a partly opened cut, in VASP (20 atoms): 214 s on 16 vCPUs (Intel Xeon).", "r²SCAN+rVV10 single point of the closed cell, in VASP (20 atoms): 198 s on 16 vCPUs (AMD EPYC).", "r²SCAN+rVV10 single point of a slab, in VASP, 2 runs (20 atoms): 385 to 777 s each on 16 vCPUs (AMD EPYC, Intel Xeon).", "r²SCAN+rVV10 single point of a partly opened cut, in VASP (20 atoms): 201 s on 16 vCPUs (AMD EPYC).", "HSE06 single point of the closed cell, in VASP (20 atoms): 1,331 s on 32 vCPUs (AMD EPYC).", "HSE06 single point of a slab, in VASP (20 atoms): 1,748 s on 32 vCPUs (Intel Xeon).", "a search of faces in a wider cell on the learned potential PET-MAD, 4 runs (40 to 80 atoms): 1,085 to 5,116 s each on 16 vCPUs (Intel Xeon).", "r²SCAN phonons and stiffness of the unstrained crystal, in VASP (20 atoms): 760 s on 32 vCPUs (Intel Xeon)."]}